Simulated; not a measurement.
{"material": "Pm-3m TmMg(110) on Ia-3 Lu₂O₃(110)", "family": "metals on semiconductors and insulators", "design": {"substrate": "Lu2O3", "film": "TmMg", "fit": 1}, "method": "One abrupt interface between two stoichiometric slabs in vacuum, at 0 K, with the film strained to the substrate. Indices are on the axes of each space group's standard setting. Each crystal was relaxed beforehand in r²SCAN+rVV10 in VASP. The learned potential PET-MAD ranked its faces and endings, and with D3 chose the arrangement, and but for magnetic metals and some other magnets set the film's thinning and inner displacements and each slab's far face, which DFT holds as they are. r²SCAN+rVV10 in our DFT code (PAW, 480 eV, dipole correction) relaxed up to 6 Å on each side of the interface, and the same atoms of each slab alone, for up to three pairs of endings. The values are those of the pair with the highest work of separation less the cost of its two cuts, which is the potential's less what the bare slabs gain in DFT. Band edges are those of the unstrained bulk crystals in HSE06, plus any spin–orbit shift from r²SCAN in VASP, lined up by the atoms' potentials in each slab's middle, and followed to the interface along any field there.", "check_against_measurements": {"summary": "The barriers were compared with published measurements on 249 pairs, whatever face was measured and with a pair's two barriers related by its measured gap, and were 0.45 eV off for electrons and 0.53 for holes (root mean square), with the largest misses on wide gaps. Their differences between two substrates under one metal beat predicting none, though for electrons only narrowly without the gaps of over 5 eV, but those between two metals on one substrate didn't: they were 0.44 eV off against 0.38, though 70% of those measured at 0.2 eV or more had the right sign. The works were compared with those of 62 pairs, mostly from liquid drops on ceramics or glass and then raised by 28% (the median by which the solid metals' calculated surface energies exceed their liquids' measured surface tensions), and were 0.76 J/m² too high on average, most of all on nitrides, SiC and diamond, and their differences were worse than predicting none (1.04 against 0.54 J/m²). The dipole is unchecked. Where two metals' barriers were calculated to differ by 0.65 eV or more, the measured difference was typically a third of that, so a ranking of metals is the calculation's, and may not hold in real contacts. The 25 electron barriers that were calculated at 0.6 eV or less, with 1.5 eV or more for holes, were 0.5 eV too low on average. About a fifth of the library was added after this comparison: most of its magnets, ordered alloys and semimetals, every crystal of over 24 atoms, and those with Pr, Nd or a noble gas. Eleven electron barriers with those metals, seven of them Cr's, were then 0.77 eV off, or 0.43 without Cr on BN, which was 2.2 eV too low. Three more were stopped unfinished.", "properties": {"electron barrier": {"bar": "missed, with an error in a change of substrate of 0.63 eV, against a bar of 0.40 and 1.31 for predicting no change", "least_change_taken_as_resolved": "0.65 eV"}, "hole barrier": {"bar": "missed, with an error in a change of substrate of 0.80 eV, against a bar of 0.40 and 1.71 for predicting no change", "least_change_taken_as_resolved": "0.8 eV"}}, "failed": {"a barrier's change between two metals on one substrate": "an error of 0.44 eV, against a bar of 0.40 and 0.38 for predicting no change", "work of separation": "an error in a change of 1.04 J/m², against a bar of 0.45 and 0.54 for predicting no change"}}, "warnings": ["The 4f electrons of Tm and Lu are held in the core, as for a trivalent atom, by pslibrary's PAW files with an added f projector that was set by agreement with VASP.", "Only those faces of Lu₂O₃ that have small cells were tried, so it may have one of lower energy.", "Nothing tests how far the two crystals would react in time, or whether this interface could be grown. Other faces, endings or oxygen contents can give very different values."], "caution": "Some of these results are doubtful; see the notes after them.", "substrate": {"formula": "Lu2O3", "space_group": "Ia-3", "face": "(110)", "cells_in_the_ending": 1, "outer_planes_before_relaxing": "Lu₃O₃, LuO₃ at 0.4 Å, LuO₃ at 1.8 Å, Lu₃O₂ at 2.2 Å", "on_the_relaxed_bare_face": "each element's outermost atom lies at a depth of 0.0 Å for O and 0.1 Å for Lu", "hse06_gap_eV": 5.72, "r2scan_rvv10_gap_without_spin_orbit_coupling_eV": 4.64, "spin_orbit_coupling_included": true, "bare_ionisation_energy_eV": 6.0, "bare_electron_affinity_eV": 0.29}, "film": {"formula": "TmMg", "space_group": "Pm-3m", "face": "(110)", "cells_in_the_ending": 1, "outer_planes_before_relaxing": "TmMg, TmMg at 2.6 Å", "on_the_relaxed_bare_face": "each element's outermost atom lies at a depth of 0.0 Å for Mg and 0.4 Å for Tm", "note": "The lattice lengths are the unstrained crystal's, and the bare levels the strained film's.", "bare_work_function_eV": 3.88}, "fit": "4 cells of TmMg(110) on 1 of Lu₂O₃(110), with [1-1-2] along [1-1-1], in 74.1 Å² and 140 atoms; the film is strained by −3.1% and −3.1% in the plane and +1.4% along its normal", "values": {"electron_barrier_eV": 0.99, "hole_barrier_eV": 4.73, "work_of_separation_J_per_m2": 2.17, "shortest_distance_across_A": 2.11, "interface_dipole_eV": 2.61}, "standard_errors": {"work_of_separation_J_per_m2": 0.01, "electron_barrier_eV": 0.01, "hole_barrier_eV": 0.01, "interface_dipole_eV": 0.09}, "definitions": {"electron_barrier_eV": "The substrate's conduction edge less the Fermi level.", "hole_barrier_eV": "The Fermi level less the substrate's valence edge.", "work_of_separation_J_per_m2": "The energy to part the interface into two relaxed slabs, with the film still strained.", "shortest_distance_across_A": "The shortest distance between an atom of the substrate and one of the film.", "interface_dipole_eV": "How far joining raises the film's levels against the substrate's, from where a common vacuum level puts them.", "standard_errors": "Rough allowances for tied endings, a field in a slab, charge in r²SCAN's bands or a semimetal's gap on the k-mesh. They aren't statistical, and leave out the method's own error."}, "search": ["the learned potential PET-MAD, with D3's dispersion, relaxed 32 placings of 2 pairs of endings, and has a work of separation of 2.23 J/m² for this one", "Lu₂O₃ ends, before relaxing and in one cell of its face, in Lu₃O₃, LuO₃ at 0.4 Å, LuO₃ at 1.8 Å, Lu₃O₂ at 2.2 Å", "TmMg ends, before relaxing and in one cell of its face, in TmMg, TmMg at 2.6 Å", "the potential has no spin, and was given Y in place of Tm"], "other_endings": ["in the same DFT with Lu₂O₃ ending in LuO₃, Lu₃O₂ at 0.4 Å, O at 0.6 Å, Lu₃O₃ at 2.0 Å, which ranks 0.01 J/m² behind: electron barrier 0.97 eV, hole barrier 4.75 eV, dipole +2.42 eV and work of separation 2.16 J/m², with a bare ionisation energy of 6.21 eV for Lu₂O₃ and Tm–O nearest across (its joined cell's furthest atom, of Tm, moved 1.24 Å; less sure, for a field in a slab, a rearranged joined cell and a slab that may have changed form)", "another pair of endings ties with the first, in this ranking or in the potential's alone, so its values could have come first"], "bonding": "shortest distance across 2.11 Å (Tm–O, the film's atom first); contacts within 1.17 times their covalent radii and 0.7 Å of both atoms' shortest: Tm–O 8.1 per nm² at 2.11–2.25 Å, Mg–Lu 5.4 per nm² at 3.07–3.30 Å", "structure": {"cell_A": [[8.868, 0.0, 0.0], [-2.956, 8.36, 0.0], [0.0, 0.0, 44.8]], "symbols": "O Lu O O Lu Lu O O Lu O Lu O O O Lu Lu O O O Lu O Lu O O Lu Lu O O Lu O Lu O O O Lu Lu O O O Lu O Lu O O Lu Lu O O Lu O Lu O O O Lu Lu O O O Lu O Lu O O Lu Lu O O Lu O Lu O O O Lu Lu O O O Lu O Lu O O Lu Lu O O Lu O Lu O O O Lu Lu O O O Lu Tm Mg Tm Mg Tm Mg Tm Mg Tm Mg Tm Mg Tm Mg Tm Mg Tm Mg Tm Mg Tm Mg Tm Mg Tm Mg Tm Mg Tm Mg Tm Mg Tm Mg Tm Mg Tm Mg Tm Mg", "substrate_atoms": 100, "positions_from_the_learned_potential_A": [[0.83, 4.13, 7.13], [4.18, 0.21, 7.36], [3.72, 2.29, 7.22], [6.44, 5.72, 7.36], [1.49, 2.15, 7.54], [4.46, 6.32, 7.57], [2.37, 6.75, 7.37], [8.2, 1.87, 7.73], [-1.2, 4.03, 7.72], [2.19, 0.01, 7.76], [1.67, 5.17, 8.81], [5.08, 7.59, 9.09], [5.08, 0.77, 9.15], [3.91, 5.05, 9.12], [4.25, 2.89, 9.22], [-1.66, 7.02, 9.14], [6.37, 3.28, 9.38], [2.0, 3.0, 9.42], [-0.44, 5.22, 9.37], [7.23, 1.23, 9.48], [-0.72, 8.26, 10.74], [4.23, 6.41, 10.86], [1.97, 6.21, 10.81], [-0.43, 2.23, 11.01], [-1.47, 4.19, 11.08], [1.47, 8.36, 11.09], [6.36, 6.13, 11.16], [3.94, 2.16, 11.31], [1.69, 1.96, 11.31], [6.63, 0.07, 11.42], [-1.28, 7.18, 12.67], [6.36, 3.13, 12.74], [3.93, 5.41, 12.75], [-0.45, 5.08, 12.83], [1.67, 5.5, 12.91], [7.59, 1.32, 12.91], [1.98, 3.36, 12.98], [0.83, 7.59, 13.06], [0.83, 0.77, 13.07], [4.24, 3.27, 13.15], [3.79, 8.36, 14.4], [7.19, 4.32, 14.48], [-2.25, 6.5, 14.48], [3.66, 1.77, 14.63], [4.43, 6.27, 14.72], [1.48, 2.09, 14.72], [-0.7, 2.41, 14.8], [2.25, 6.04, 14.95], [1.67, 8.22, 14.96], [5.08, 4.18, 15.04], [7.59, 0.91, 16.29], [2.12, 3.41, 16.36], [-0.83, 4.95, 16.37], [0.97, 0.82, 16.45], [-1.67, 7.04, 16.53], [4.24, 2.86, 16.53], [0.45, 7.46, 16.6], [4.94, 7.13, 16.68], [5.46, 1.05, 16.69], [1.28, 5.36, 16.77], [5.21, 4.09, 18.02], [1.28, 2.23, 18.1], [7.9, 2.05, 18.1], [2.51, 6.41, 18.25], [4.43, -0.0, 18.34], [-1.48, 4.18, 18.34], [3.4, 1.95, 18.42], [-1.98, 6.31, 18.57], [4.63, 6.13, 18.58], [0.7, 4.27, 18.66], [4.62, 2.99, 19.91], [0.47, 7.32, 20.06], [0.99, 1.22, 20.02], [5.46, 0.9, 20.13], [7.58, 1.31, 20.12], [1.66, 5.49, 20.15], [4.93, 7.53, 20.28], [6.74, 3.42, 20.33], [3.78, 4.94, 20.36], [-1.67, 7.44, 20.37], [0.83, 4.19, 21.73], [4.26, 0.12, 21.79], [3.7, 2.32, 21.8], [6.62, 5.98, 21.93], [1.49, 2.09, 21.98], [4.41, 6.24, 22.0], [2.25, 6.58, 22.14], [8.17, 1.81, 22.21], [-1.3, 4.04, 22.21], [2.15, 0.02, 22.34], [1.62, 5.07, 23.62], [5.07, 7.47, 23.79], [5.02, 0.73, 23.87], [3.86, 5.0, 23.77], [4.27, 2.89, 23.83], [-1.64, 7.1, 23.74], [6.43, 3.22, 23.88], [1.97, 2.89, 24.02], [-0.53, 5.25, 23.99], [7.17, 1.09, 23.93], [-1.46, 4.21, 37.46], [-1.46, 7.35, 37.67], [0.02, 6.3, 34.92], [5.94, 5.25, 34.79], [-1.45, 4.21, 32.12], [-1.45, 7.34, 32.12], [0.02, 6.31, 29.5], [5.92, 5.26, 28.88], [7.39, 4.17, 25.69], [-1.54, 7.35, 26.9], [1.5, 2.12, 37.46], [1.5, 5.26, 37.67], [2.98, 4.21, 34.92], [0.02, 3.16, 34.79], [1.5, 2.12, 32.12], [1.5, 5.25, 32.12], [2.97, 4.21, 29.53], [0.01, 3.18, 28.95], [1.52, 2.15, 26.01], [1.54, 5.31, 26.94], [4.46, 6.3, 37.46], [7.41, 1.08, 37.67], [0.02, 0.03, 34.92], [2.98, 7.34, 34.79], [4.46, 6.3, 32.12], [7.42, 1.07, 32.12], [0.05, 0.04, 29.56], [3.02, 7.33, 28.93], [4.39, 6.22, 25.56], [7.46, 1.04, 27.0], [4.46, 0.03, 37.46], [4.46, 3.17, 37.67], [5.93, 2.12, 34.92], [2.98, 1.07, 34.79], [4.46, 0.03, 32.12], [4.46, 3.16, 32.12], [5.95, 2.11, 29.54], [3.0, 1.08, 29.0], [4.45, 0.04, 25.94], [4.47, 3.13, 27.03]], "relaxed_positions_A": [[0.83, 4.13, 7.13], [4.18, 0.21, 7.36], [3.72, 2.29, 7.22], [6.44, 5.72, 7.36], [1.49, 2.15, 7.54], [4.46, 6.32, 7.57], [2.37, 6.75, 7.37], [8.2, 1.87, 7.73], [-1.2, 4.03, 7.72], [2.19, 0.01, 7.76], [1.67, 5.17, 8.81], [5.08, 7.59, 9.09], [5.08, 0.77, 9.15], [3.91, 5.05, 9.12], [4.25, 2.89, 9.22], [-1.66, 7.02, 9.14], [6.37, 3.28, 9.38], [2.0, 3.0, 9.42], [-0.44, 5.22, 9.37], [7.23, 1.23, 9.48], [-0.72, 8.26, 10.74], [4.23, 6.41, 10.86], [1.97, 6.21, 10.81], [-0.43, 2.23, 11.01], [-1.47, 4.19, 11.08], [1.47, 8.36, 11.09], [6.36, 6.13, 11.16], [3.94, 2.16, 11.31], [1.69, 1.96, 11.31], [6.63, 0.07, 11.42], [-1.28, 7.18, 12.67], [6.36, 3.13, 12.74], [3.93, 5.41, 12.75], [-0.45, 5.08, 12.83], [1.67, 5.5, 12.91], [7.59, 1.32, 12.91], [1.98, 3.36, 12.98], [0.83, 7.59, 13.06], [0.83, 0.77, 13.07], [4.24, 3.27, 13.15], [3.79, 8.36, 14.4], [7.19, 4.32, 14.48], [-2.25, 6.5, 14.48], [3.66, 1.77, 14.63], [4.43, 6.27, 14.72], [1.48, 2.09, 14.72], [-0.7, 2.41, 14.8], [2.25, 6.04, 14.95], [1.67, 8.22, 14.96], [5.08, 4.18, 15.04], [7.59, 0.91, 16.29], [2.12, 3.41, 16.36], [-0.83, 4.95, 16.37], [0.97, 0.82, 16.45], [-1.67, 7.04, 16.53], [4.24, 2.86, 16.53], [0.45, 7.46, 16.6], [4.94, 7.13, 16.68], [5.46, 1.05, 16.69], [1.28, 5.36, 16.77], [5.21, 4.09, 18.02], [1.28, 2.23, 18.1], [7.9, 2.05, 18.1], [2.51, 6.41, 18.25], [4.43, 0.0, 18.34], [-1.48, 4.18, 18.34], [3.4, 1.95, 18.42], [-1.98, 6.31, 18.57], [4.63, 6.13, 18.58], [0.7, 4.27, 18.66], [4.63, 2.99, 19.91], [0.45, 7.32, 20.0], [0.98, 1.22, 19.98], [5.46, 0.89, 20.08], [7.59, 1.31, 20.12], [1.68, 5.51, 20.15], [4.94, 7.54, 20.22], [6.74, 3.4, 20.28], [3.78, 4.94, 20.3], [-1.68, 7.46, 20.36], [0.86, 4.17, 21.66], [4.24, 0.13, 21.76], [3.68, 2.31, 21.74], [6.61, 5.96, 21.85], [1.5, 2.09, 21.97], [4.41, 6.25, 21.96], [2.23, 6.59, 22.04], [8.18, 1.83, 22.15], [-1.27, 4.04, 22.16], [2.12, -0.0, 22.27], [1.63, 5.07, 23.55], [5.05, 7.48, 23.66], [5.0, 0.77, 23.77], [3.85, 5.03, 23.66], [4.29, 2.93, 23.76], [-1.66, 7.06, 23.68], [6.44, 3.22, 23.76], [2.0, 2.91, 23.93], [-0.53, 5.22, 23.87], [7.15, 1.1, 23.86], [-1.44, 4.26, 37.32], [-1.44, 7.4, 37.53], [0.04, 6.35, 34.78], [5.95, 5.31, 34.65], [-1.43, 4.26, 31.98], [-1.43, 7.4, 31.98], [0.04, 6.37, 29.44], [5.94, 5.32, 28.74], [7.38, 4.18, 25.55], [-1.5, 7.41, 26.82], [1.52, 2.17, 37.32], [1.52, 5.31, 37.53], [3.0, 4.26, 34.78], [0.04, 3.22, 34.65], [1.52, 2.17, 31.98], [1.52, 5.31, 31.98], [2.99, 4.27, 29.44], [0.02, 3.23, 28.8], [1.57, 2.23, 25.88], [1.5, 5.39, 26.84], [4.48, 6.35, 37.32], [7.43, 1.13, 37.53], [0.04, 0.08, 34.78], [3.0, 7.4, 34.65], [4.48, 6.35, 31.98], [7.44, 1.13, 31.98], [0.08, 0.09, 29.49], [3.03, 7.4, 28.79], [4.38, 6.25, 25.43], [7.48, 1.07, 26.91], [4.48, 0.08, 37.32], [4.47, 3.22, 37.53], [5.95, 2.17, 34.78], [3.0, 1.13, 34.65], [4.48, 0.08, 31.98], [4.48, 3.22, 31.98], [5.97, 2.18, 29.47], [3.02, 1.13, 28.86], [4.47, 0.12, 25.79], [4.5, 3.17, 26.93]], "largest_force_eV_per_A": 0.035}, "notes_on_the_results": {"known_limit": "Against measurements of liquid metals on crystals with a gap, this method's works of separation did worse than predicting no change. They are those of ideal, clean faces, and can be many times the measured ones, above all on diamond, SiC and nitrides. Where our DFT code holds a lanthanide's 4f shell in the core, it uses pslibrary's PAW files with an added f projector. That projector was set by agreement with VASP, so a repeat in VASP isn't wholly independent. ", "warnings": ["The slab of Lu₂O₃ carries a field, by which its levels are put 0.13 eV lower at the interface than in its middle. The values are less sure for that.", "The joined cell has rearranged, moving an atom of Tm in TmMg by 1.2 Å, and another search could end elsewhere.", "In the joined cell, through much of the slab of TmMg, some distances between neighbours have changed by about 0.4 Å beyond any strain, so it may no longer have the structure that is named."]}, "run_times": ["structure search with the learned potential PET-MAD and D3 (140 atoms): 313 s on 16 vCPUs (AMD EPYC).", "r²SCAN+rVV10 potentials and edges of a bulk crystal in our DFT code (40 atoms): 13 s on 16 vCPUs (AMD EPYC).", "HSE06 band edges of a bulk crystal in our DFT code (40 atoms): 102 s on 60 vCPUs (AMD EPYC).", "r²SCAN+rVV10 relaxation of a slab in our DFT code, 4 runs (100 to 140 atoms): 168 to 3,643 s each on 16 vCPUs (AMD EPYC).", "r²SCAN+rVV10 single point of a slab in our DFT code, 4 runs (100 to 140 atoms): 233 to 1,459 s each on 16 vCPUs (AMD EPYC).", "r²SCAN+rVV10 relaxation of a slab in our DFT code (40 atoms): 69 s on 16 vCPUs (Intel Xeon).", "r²SCAN+rVV10 single point of a slab in our DFT code (40 atoms): 23 s on 16 vCPUs (AMD EPYC)."]}